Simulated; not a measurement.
{"formula": "La2PH3", "space_group": "P-3m1", "property": "effective masses", "method": {"name": "r²SCAN without spin–orbit coupling or phonons, as the bare bands' conductivity masses, averaged over each edge's carriers at 300 K", "program": "The DFT code and BoltzTraP2 26.3.1", "known_error": "In our tests against HSE06 with spin–orbit coupling, r²SCAN's mean masses were 8% off for the electrons of 12 semiconductors and 13% off for the holes of nine, which were mostly too light."}, "notes": ["A carrier's mass is the harmonic mean over directions.", "The distance to the next band is the least at one k-point, among the states within 0.1 eV of the edge.", "Coordinates of k are in the reciprocal axes of the conventional cell.", "The remaining notes are on the crystal's structure and ground state.", "The gap in r²SCAN is typically 20 to 30% too narrow, by our tests."], "values": {"electron_mass_mₑ": 0.36, "electron_masses_by_direction_mₑ": {"in the ab plane": 0.39, "along c": 0.31}, "electron_density_of_states_mass_mₑ": 0.94, "effective_density_of_conduction_states_at_300_K_per_cm3": 2.3e+19, "conduction_bottom_at": "L", "distance_to_the_next_conduction_band_eV": 1.32, "hole_mass_mₑ": 1.1, "hole_masses_by_direction_mₑ": {"in the ab plane": 1.1, "along c": 1.0}, "hole_density_of_states_mass_mₑ": 2.9, "effective_density_of_valence_states_at_300_K_per_cm3": 1.2e+20, "valence_top_at": "near k = (0.1, 0, 0)", "distance_to_the_next_valence_band_eV": 0.32}, "structure": {"cell": {"a": 4.114, "c": 6.699}, "sites": [["La", "2d", "1/3", "2/3", 0.2713], ["P", "1a", 0, 0, 0], ["H", "1b", 0, 0, 0.5], ["H", "2d", "1/3", "2/3", 0.6382]], "relaxed_in": "r²SCAN", "starting_structure": "a guess, made by putting other elements into another crystal's structure, and relaxing or resizing it with learned potentials"}, "ground_state": {"method": "r²SCAN", "program": "dft", "energy_above_hull_meV_per_atom": 0, "magnetic_order": "none"}, "run_times": {"this_property": ["r²SCAN single point with band energies, 7 runs (6 atoms, 144 k-points): from 4 s (bands at 20 k-points) to 11 s (bands at 320 k-points) on 4 vCPUs, summing to 54 s.", "BoltzTraP2, band interpolation and Boltzmann transport (6 atoms, 5 bands, 528 irreducible k-points): 56 s on 4 vCPUs (AMD EPYC).", "Together these used 7.3 vCPU-minutes."]}}